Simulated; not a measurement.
{"film": "amorphous Ga–Zn oxide (Ga:Zn = 1:1)", "defect": "an added N₂ molecule", "series": "N₂ molecules in amorphous Ga–Zn oxide (Ga:Zn = 1:1), from site to site", "method": "Plane-wave PAW DFT in our DFT code, at the one k-point (¼, ¼, ¼) and at the film's own fixed lattice. r²SCAN found the structures, with the middle of a smooth cutoff at 330 eV in the searches and then at 540 eV. HSE06, DD-PBE0 and HISS are single points at those structures, at 510 eV. DD-PBE0 has 1/ε∞ = 0.306 of exact exchange, by the film's calculated ε∞, and HISS is a double range-separated hybrid. An even number of electrons was relaxed without spin, and then tested for a lower magnetic state in r²SCAN, but not in the hybrids. \"HSE06, relaxed\" is no single point, but has each structure converged again in HSE06. At each charge DFT relaxed starting structures about the site. Where a first round of those gave a form of the wanted sort, with an even number of electrons, a learned potential proposed more. The lowest form of that sort was taken, which needn't be the lowest in the cell. Where hops were searched, it then settled, step by step, into any lower minimum that it reaches with its charge kept, either over less than 0.2 eV or, if that minimum is no hop away, by a way no higher than its lowest hop. The film wasn't annealed about it. Only whole, neutral N₂ was searched. The first starts lay within about 3.5 Å of the chosen O, and were followed wherever they relaxed to. No dispersion correction was added, which would lower a molecule's energy in the film. Its turning and rattling are treated as harmonic vibrations, which is crude in a wide void. A formation energy counts from the free molecule at rest. The edges are from a 2×2×2 mesh through Γ. Electrons that spread over more than a quarter of the atoms are the band's, and give no value. Atoms' charges and spins, lengths and harmonic wavenumbers are r²SCAN's, the last with all but the defect's own atoms held. A free energy adds the ideal gases, those atoms' modes and an O₂'s spin states, less the chosen O's three modes for each O of the film that those atoms include or replace, and no other change in the film's vibrations or edges. To see whether the glass itself had relaxed, each of r²SCAN's forms was undone and relaxed, which can miss a gain. A form one hop away wasn't, and may include one. It's the end of a hop that was recorded, and others may end lower. In, Ga and Zn count as bonded to O, F or N within 2.65, 2.35 and 2.5 Å, and to Cl within 0.35 more. Two anions are bonded within 2.1 Å, or 2.3 with Cl. A metal's count of O leaves out an added O₂. Its bond to O is broken or made if it passes that length by 0.15 Å on both sides. Coordinates are in Å from the middle of the defect's anions, or from the O that has most of a lone hole, as are a form's distances to the chosen site and to other forms. The film's change leaves out any atom that is added or taken out, with its bonds.", "film's_making": "The film is modelled by 8 cubic, periodic and stoichiometric cells of 162 atoms, with no surface and no hydrogen of their own. A learned potential cooled each from a melt, at 10 K/ps from 1,900 to 700 K, at no pressure. r²SCAN relaxed the cells to zero pressure, though a cube keeps a shear stress of about 1 GPa, and aged them: it put a vacancy (neutral, and +2) or a proton at each O, or a hydride beside each metal atom, relaxed, undid that and relaxed again, and kept any form that was over 0.04 eV lower with no O–O or metal–metal bond. A wider search can still find lower ones. A sputtered or ALD film isn't made so, and its structure may differ.", "known_errors": "At 30 sites of ten such defects in three compositions, r²SCAN's search was repeated with up to twice the starts and other random shakes. Of their 55 forms, 51 kept their energy within 0.05 eV. The other four differed by 0.3 to 0.5 eV (20 to 35% of r²SCAN's mean gap), two each way, so a search can miss a lower form. In cells four times as large, relaxed again in r²SCAN at the lower cutoff and with no new search, 55 formation energies moved by 0.13 eV, and 39 levels by 0.12 (root mean squares; both about 9% of that gap). Those of charged added O, of two holes and of two trapped electrons moved by up to 0.5. At the same structures, 16 r²SCAN levels differed in VASP by 0.04 eV, and 47 formation energies by 0.08 (root mean squares; 3 and 6% of that gap).", "lab_check": "No energy or level of this defect in an amorphous film was compared with a measurement, so those and their trends with composition are unchecked.", "cell": {"atoms": "Ga36 Zn36 O90", "side_Å": 12.71, "film's_density_g/cm³": 5.17}, "site": "cell 3, site 139, an O that was chosen beside its cell's widest void", "cell's_gap_eV": {"r²SCAN": 1.62, "HSE06": 2.84, "DD-PBE0": 4.11, "HISS": 3.76, "HSE06, relaxed": 2.87}, "charges": [{"charge": "0", "starting_structures": "27", "it_is": "an N₂ molecule", "bonds": ["N–N at 1.095 Å"], "its_anions": [{"atom": "N", "its_metals_(and_how_many_O_each_has)": "none", "Bader_charge_e": -0.04}, {"atom": "N", "its_metals_(and_how_many_O_each_has)": "none", "Bader_charge_e": -0.04}], "from_the_chosen_site_Å": 2.75, "film's_change": {"furthest_move": "O by 0.32 Å"}, "atoms_within_3.5_Å_xyz": "N 0.13 0.00 -0.53; N -0.13 0.00 0.53; O 2.71 -0.36 -0.53; O -2.21 -1.67 0.77; O -0.80 2.17 -1.76; Zn -0.57 -2.63 1.17; O -0.44 2.54 1.42; Zn 2.03 -2.01 -0.99; O 0.38 -2.94 -0.65; O -1.93 -0.83 -2.43; O 1.86 0.78 2.54; Ga -2.11 1.04 -2.37; Ga -2.69 -1.79 -0.97; Zn 3.19 0.07 1.36; Zn 0.50 -0.31 3.44", "its_own_atoms'_wavenumbers_cm⁻¹": [2379, 248, 239, 176, 160, 105], "formation_energy_eV": {"r²SCAN": 0.59, "HSE06": 0.95, "DD-PBE0": 0.91, "HISS": 0.84, "HSE06, relaxed": 0.95}, "to_add_for_a_free_energy_eV": {"against": "1 bar of N₂", "100 °C": 0.59}}], "repeats": [{"method": "r²SCAN in VASP 6.6.1, with its usual PAW potentials (In_d, Ga_d, Zn, O and N), at 600 eV and at the same k-point and structures. Where a filled level lies within 0.5 eV of the conduction edge, the lower of a singlet and a triplet is taken. A charged cell's PBEsol start warns of BRMIX, as it begins from neutral atoms. The gases, the alignment, the gap and the edge are VASP's own, the last two from a run at Γ alone.", "cell's_gap_eV": 1.57, "formation_energy_by_charge_eV": {"0": 0.6}}], "note_on_the_runs": "A run of rough relaxations has up to four, with the time of all and the steps of the longest.", "run_times": ["rough r²SCAN relaxations of a search, in our DFT code, 9 runs (162 to 164 atoms): 57 to 820 s each on 4 vCPUs (AMD EPYC, Intel Xeon).", "relaxations with a learned potential, and not DFT (164 atoms): 10 s on one shared H100.", "r²SCAN relaxation and single point, in our DFT code, 2 runs (162 to 164 atoms): 425 to 458 s each on 8 vCPUs (Intel Xeon).", "single points in HSE06, DD-PBE0, HISS, with the search for lower states, in our DFT code, 2 runs (162 to 164 atoms): 38 to 46 s each on one H100.", "HSE06 relaxation and single point, in our DFT code, 2 runs (162 to 164 atoms): 20 to 22 s each on one H100.", "r²SCAN force constants by finite differences, in our DFT code, 2 runs (162 to 164 atoms): 388 to 679 s each on 8 vCPUs (AMD EPYC, Intel Xeon).", "the molecule N₂ in each method, with its modes, in our DFT code (2 atoms): 127 s on 8 vCPUs (AMD EPYC).", "single points in r²SCAN, HSE06, DD-PBE0, HISS, with the search for lower states, in our DFT code (162 atoms): 125 s on one H100.", "single points in HSE06, with the search for lower states, in our DFT code (162 atoms): 37 s on one H100."]}